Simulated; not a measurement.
{"formula": "Ag5AtF4", "space_group": "C2/m", "property": "orbital make-up of the electronic states", "method": {"name": "r²SCAN, with Löwdin's projections of the states", "program": "our DFT code", "known_error": "In our tests on 61 crystals, our DFT code and VASP agreed within 0.05 eV on a centre and 1 point on a share nine times in ten, but another choice of orbitals often changes a share by 10 to 60% of itself, and typically moves a centre by 0.1 eV, or by 0.3 for an early metal's d and 0.7 for a metal's p."}, "notes": ["Our DFT code projects the states on free atoms' orbitals, made orthogonal by Löwdin's method, and our own script averages over energy, so counts and shares are approximate.", "A shell's centre is the mean energy of the middle 80% of its filled states, over all its element's atoms, and its marks are the means around their 10% and 90% points. Its count includes its share of the bonds, so a formally empty shell has one too.", "What a shell has below the lowest energy that is counted, as in the 2s bands of N, O and F, is left out, so its count can be short.", "Energies are from the Fermi level, and states are counted down to −12 eV. A shell may have gaps between its marks, so its centre is a mean and needn't be a level. Weight in a distant band can pull a mark far out, and the centre too.", "Densities of states are of both spins, and are converged to about 5%, except beside narrow peaks and in dips. Those at the Fermi level are averaged over about 0.1 eV, so beside a steep edge they take in its tail.", "The rest of the states lies in shells that aren't named, such as most elements' outer s, or in no orbital, as between the atoms. Most metals' empty p shells aren't projected on, so their neighbours' counts and shares take in part of that weight.", "These states are calculated without spin–orbit coupling, which would split At 6p.", "The remaining notes are on the crystal's structure and ground state.", "Nearly all the compounds of At from which the hull is built are copies of like elements' compounds, so a missing competing phase is likelier than usual.", "Spin–orbit coupling, left out unless a result names it, is strong in At. In our r²SCAN tests it raised four astatides' formation energies by 0.2 eV per At atom, lowered KAtF₄'s by as much, and narrowed the astatides' gaps by up to 0.9 eV.", "r²SCAN puts Cu's and Ag's filled d levels too high, so such a compound's gap is typically 1 to 2 eV too narrow, and can close."], "values": {"filled_shells": {"Ag 4d": {"electrons_per_atom": 9.9, "centre_eV": -2.59, "lower_mark_eV": -4.5, "upper_mark_eV": -1.4}, "At 6p": {"electrons_per_atom": 5.2, "centre_eV": -3.0, "lower_mark_eV": -5.2, "upper_mark_eV": -0.5}, "F 2p": {"electrons_per_atom": 5.7, "centre_eV": -4.25, "lower_mark_eV": -5.5, "upper_mark_eV": -1.6}}, "states_at_the_fermi_level_per_eV_per_atom": 0.017, "mean_states_per_eV_per_atom_in_ranges_from_the_fermi_level": {"−1.5 to 0 eV": 0.54, "−0.3 to 0 eV": 0.084, "0 to 0.3 eV": 0.008, "0 to 1.5 eV": 0.029}, "shares_at_the_fermi_level_percent": {"At 6p": 63, "Ag 4d": 25, "F 2p": 4, "the rest": 8}, "states_at_the_fermi_level_per_eV_per_atom_of_its_element": {"Ag 4d": 0.008, "At 6p": 0.11, "F 2p": 0.002}}, "structure": {"cell": {"a": 9.85, "b": 4.044, "c": 9.83, "beta": 119.7}, "sites": [["Ag", "2a", 0, 0, 0], ["Ag", "4i", 0.2132, 0, 0.8444], ["Ag", "4i", 0.3571, 0, 0.6305], ["At", "2c", 0, 0, 0.5], ["F", "4i", 0.1729, 0, 0.2498], ["F", "4i", 0.4011, 0, 0.1125]], "relaxed_in": "r²SCAN", "starting_structure": "a guess, made by putting other elements into another crystal's structure, with its cell estimated from like compounds, by learned potentials and a fit to DFT's volumes"}, "ground_state": {"method": "r²SCAN", "program": "our DFT code", "energy_above_hull_meV_per_atom": 18, "magnetic_order": "none"}, "notes_on_the_results": {"notes": ["Within 1.5 eV of the Fermi level the density of states, per eV and atom and averaged over about 0.1 eV, is highest (1.37) at the lower end of that range. Within 1.5 eV of the Fermi level it is lowest (0.009) at +0.15 eV."]}, "run_times": {"this_property": ["Our DFT code, r²SCAN single point with density of states (10 atoms, 10×10×10 k-mesh, 18×18×18 k-mesh for the density of states): 61 s on 16 vCPUs (AMD EPYC)."]}}